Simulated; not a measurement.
{"formula": "SrGeV2O8", "space_group": "C2/c", "property": "orbital make-up of the electronic states", "method": {"name": "r²SCAN, with Löwdin's projections of the states", "program": "our DFT code", "known_error": "In our tests on 61 crystals, our DFT code and VASP agreed within 0.05 eV on a centre and 1 point on a share nine times in ten, but another choice of orbitals often changes a share by 10 to 60% of itself, and typically moves a centre by 0.1 eV, or by 0.3 for an early metal's d and 0.7 for a metal's p."}, "notes": ["Our DFT code projects the states on free atoms' orbitals, made orthogonal by Löwdin's method, and our own script averages over energy, so counts and shares are approximate.", "A shell's centre is the mean energy of the middle 80% of its filled states, over all its element's atoms, and its marks are the means around their 10% and 90% points. Its count includes its share of the bonds, so a formally empty shell has one too.", "What a shell has below the lowest energy that is counted, as in the 2s bands of N, O and F, is left out, so its count can be short.", "Energies are from the valence-band top, and states are counted down to −12 eV, or −17 for Ge 4s. A shell may have gaps between its marks, so its centre is a mean and needn't be a level. Weight in a distant band can pull a mark far out, and the centre too.", "The shares of the highest filled and the lowest empty state are means over any states that are degenerate with them. Those within 0.3 eV can differ, since a flatter band nearby can outweigh that state.", "The rest of the states lies in shells that aren't named, such as most elements' outer s, or in no orbital, as between the atoms. Most metals' empty p shells aren't projected on, so their neighbours' counts and shares take in part of that weight.", "The empty d shell of Sr is projected on for the shares, and not for the counts.", "The d shell of Sr is wide enough to take in part of the neighbours' states, so its weight in the filled states can be too high.", "The remaining notes are on the crystal's structure and ground state.", "In our tests on thirteen oxides of pentavalent V, the gap in r²SCAN was from 13% narrower than the measured one to 30% wider, and more often wider."], "structure": {"cell": {"a": 16.304, "b": 5.492, "c": 8.427, "beta": 119.12}, "sites": [["Sr", "4e", 0, 0.669, 0.25], ["Ge", "4c", 0.25, 0.25, 0], ["V", "8f", 0.1469, 0.2305, 0.2655], ["O", "8f", 0.0405, 0.28, 0.0954], ["O", "8f", 0.1444, 0.0536, 0.8613], ["O", "8f", 0.1686, 0.4755, 0.414], ["O", "8f", 0.2274, 0.225, 0.1954]], "relaxed_in": "r²SCAN", "starting_structure": "a guess, made by putting other elements into another crystal's structure, and relaxing or resizing it with learned potentials"}, "values": {"filled_shells": {"Ge 4s": {"electrons_per_atom": 0.5, "centre_eV": -7.33, "lower_mark_eV": -7.4, "upper_mark_eV": -6.7}, "Ge 4p": {"electrons_per_atom": 0.9, "centre_eV": -4.67, "lower_mark_eV": -4.9, "upper_mark_eV": -3.2}, "V 3d": {"electrons_per_atom": 2.9, "centre_eV": -2.93, "lower_mark_eV": -4.7, "upper_mark_eV": -1.6}, "O 2p": {"electrons_per_atom": 4.9, "centre_eV": -2.02, "lower_mark_eV": -4.5, "upper_mark_eV": -0.5}}, "shares_within_0.3_eV_of_the_valence_band_top_percent": {"O 2p": 97, "V 3d": 1, "Sr 4d": 1, "the rest": 1}, "shares_within_0.3_eV_of_the_conduction_band_bottom_percent": {"V 3d": 66, "O 2p": 21, "Ge 4s": 6, "Ge 4p": 1, "Sr 4d": 1, "the rest": 5}, "shares_of_the_highest_filled_state_percent": {"O 2p": 99, "the rest": 1}, "shares_of_the_lowest_empty_state_percent": {"V 3d": 66, "O 2p": 19, "Ge 4s": 7, "Ge 4p": 1, "Sr 4d": 1, "the rest": 5}}, "ground_state": {"method": "r²SCAN", "program": "our DFT code", "energy_above_hull_meV_per_atom": 0, "magnetic_order": "none"}, "run_times": {"this_property": ["Our DFT code, r²SCAN single point with density of states, 2 runs (24 atoms, 100 k-points, 968-point k-mesh for the density of states): 68 s each on 16 vCPUs (AMD EPYC).", "Of these, the runs added for the analysis of the shells (methods run: r²SCAN) used 18 vCPU-minutes.", "Of these, the runs added for the analysis of the band edges (methods run: r²SCAN) used 18 vCPU-minutes.", "A calculation may also rest on runs that weren't added for it."]}}